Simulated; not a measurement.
{"formula": "GdTm(PO4)2", "space_group": "I-4m2", "property": "magnetic ground state among collinear orders", "method": {"name": "r²SCAN", "program": "our DFT code", "known_error": "On compounds whose moments are Gd's in our tests, it told rightly whether a magnet has a net moment or is an antiferromagnet in 74 of 88, and gave a net moment to 14 of the 68 antiferromagnets. Its competing phases and elements may have used any of our builds. Put on one zero, their energies agreed within 0.13 meV per atom in nine of ten, but about one magnetic run in fifty ended in another state."}, "notes": ["The moments are spins alone, and a site's is that within a sphere whose radius is about 0.4 of its atom's shortest bond.", "Tm is calculated as trivalent, with its 4f electrons held in the core, so their moment and levels are left out. Its PAW file is pslibrary's, regenerated with an added f projector that was set by agreement with VASP.", "Tm's empty 4f level may really lie below the conduction band, and narrow the gap.", "The gap in r²SCAN is usually too narrow, unless a real 4f level lies inside it."], "caution": "Some of these results are doubtful; see the notes after them.", "values": {"magnetic_order_without_the_4f_moments_of_Tm": "ferromagnetic", "kind_of_order_is_decided_in_this_method": false, "net_moment_without_the_4f_moments_of_Tm_μB_per_formula_unit": 7.0, "magnetisation_without_the_4f_moments_of_Tm_T": 0.57, "site_moments_without_the_4f_moments_of_Tm_μB": {"Gd": 6.87}}, "structure": {"cell": {"a": 6.898, "c": 6.022}, "sites": [["Gd", "2a", 0, 0, 0], ["Tm", "2c", 0, 0.5, 0.25], ["P", "2b", 0, 0, 0.5], ["P", "2d", 0, 0.5, 0.75], ["O", "8i", 0.1771, 0, 0.6568], ["O", "8i", 0.3274, 0, 0.0881]], "relaxed_in": "r²SCAN", "starting_structure": "a guess, made by putting other elements into another crystal's structure, and relaxing or resizing it with learned potentials"}, "ground_state": {"method": "r²SCAN", "program": "our DFT code", "energy_above_hull_meV_per_atom": 8}, "notes_on_the_results": {"notes": ["The magnetic order is undecided, since the lowest states are too close to rank with confidence. One of them has opposed spins and no net moment, and the values are for another.", "This is the lowest state found from five collinear starts. With the full k-points, and relaxed only where that promised a gain, the best other state, in which the share of Gd–Gd pairs that are opposed is half at 5.73 Å, none at 6.02 Å and all at 6.90 Å, lies within 0.1 meV per Gd of it."]}}